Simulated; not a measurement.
{"property": "wetting of a surface by a metal: the energies of its first pseudomorphic layers", "metal": "Ir", "substrate": "Au(100)", "series": ["Whole layers on Au(100), by the metal", "Whole layers of Ir, by the substrate"], "slab": "The slab was cut from the bulk crystal, and its lowest 2 atoms are held. Its cell has 9 atoms.", "method": "Plane-wave PAW DFT, with a dipole correction, a 17×17 k-mesh and 0.15 eV of Gaussian smearing, from which the energies are extrapolated to none. r²SCAN+rVV10 (cutoff 570 eV) chose the structures. PBEsol (420 eV), rev-vdW-DF2 (420 eV) and RPBE (420 eV) relaxed those again wherever they give a value, with no wider search. Each of these has its own lattice constant. In the DFT code each final energy had a search for lower electronic states with collinear spins, which doesn't try every magnetic order. There is no spin–orbit, zero-point or thermal term, and no vibrations were calculated. The free atom is in each method's lowest state, which needn't be the real atom's.", "search": "Each layer has one atom in the face's smallest cell. It was relaxed from each deep hollow of the best stack so far. The stacks of two and three were also built whole on the clean slab, with each layer in either of its two deepest places, and relaxed. Each method then relaxed the best again from a shifted start with no symmetry, while the other places may be saddles. The buried layer began as the first, with its atom and the substrate's top one swapped. The face's smallest cell allows nothing with a longer period, such as a slightly denser or looser layer, a dislocation, a ripple, or an alloy or antiferromagnetic order within a layer, any of which could lie lower. The clean face is unreconstructed too, which favours wetting where the real one reconstructs.", "definitions": "A layer's energy is the best stack's with it less the best without it, for each atom, over the unstrained bulk metal. If the first is negative, a whole layer is lower than large islands on this bare surface, so the metal wets it in equilibrium. If it's positive, this pseudomorphic layer alone doesn't wet.", "known_errors": "This method missed our own mark against measurements. In r²SCAN+rVV10 the first layer's sign gave the observed growth in 29 of 35 pairs, and wrongly said 'wets' in 1 and 'does not wet' in 5, while guessing that metals alone are wetted gets 29. Most of the latter misses are cobalt's. Real growth needn't be in equilibrium, and no nitride or carbide was among those pairs. On twelve of their own faces, metals' layers, which should be zero, were within 0.04 eV of it (about 1% of their cohesive energies). The smallest cell can hold a layer that isn't stable. ", "layers'_energies_over_the_bulk_metal_eV": {"layer 1": {"r²SCAN+rVV10": 2.02, "PBEsol": 2.05, "rev-vdW-DF2": 2.0, "RPBE": 2.0}, "layer 2": {"r²SCAN+rVV10": -0.32, "PBEsol": -0.41, "rev-vdW-DF2": -0.37, "RPBE": -0.34}, "layer 3": {"r²SCAN+rVV10": 0.32, "PBEsol": 0.27, "rev-vdW-DF2": 0.28, "RPBE": 0.34}}, "agreement_on_the_sign": {"layer 1": "all 4 methods agree", "layer 2": "all 4 methods agree", "layer 3": "all 4 methods agree"}, "first_layer's_change_of_the_surface_energy_J_per_m2": {"r²SCAN+rVV10": 3.85, "PBEsol": 3.94, "rev-vdW-DF2": 3.76, "RPBE": 3.64}, "first_layer's_binding_against_free_atoms_eV": {"r²SCAN+rVV10": 5.56, "PBEsol": 6.33, "rev-vdW-DF2": 5.71, "RPBE": 4.53}, "first_layer_buried_under_the_substrate's_top_layer_over_lying_on_it_eV": {"r²SCAN+rVV10": -0.73, "PBEsol": -0.83, "rev-vdW-DF2": -0.78, "RPBE": -0.77}, "free_atom's_unpaired_electrons": {"r²SCAN+rVV10": 3.0, "PBEsol": 3.0, "rev-vdW-DF2": 3.0, "RPBE": 3.0}, "bulk_metal_cohesive_energy_eV": {"r²SCAN+rVV10": 7.58, "PBEsol": 8.38, "rev-vdW-DF2": 7.71, "RPBE": 6.53}, "in_r²SCAN+rVV10": {"surface_cell_ang": [[2.9, 0.0], [0.0, 2.9]], "bulk_metal": "fcc, with a = 3.834 Å", "principal_strains_of_the_layers_percent": {"against its own fcc (100)": [7.0, 7.0], "against bcc (100) at the same volume per atom": [-4.7, -4.7]}, "clean_slab": {"work_function_eV": 5.17}, "with 1 layer": {"neighbours_beneath_from_the_first_layer_up": ["4 Au at 2.78 Å, and straight above Au at a depth of 3.94 Å"], "bader_charges_from_the_first_layer_up_e": [0.01], "Hirshfeld_moments_from_the_first_layer_up_muB": [1.27], "top_layer's_d_band_centre_within_-10_to_8_eV_of_the_Fermi_level_eV": -1.55, "work_function_eV": 5.85, "atoms_ang": ["Au 0.000 0.000 2.000", "Au 1.450 1.450 4.050", "Au 0.000 0.000 6.099", "Au 1.450 1.450 8.153", "Au 0.000 0.000 10.206", "Au 1.450 1.450 12.260", "Au 0.000 0.000 14.312", "Au 1.450 1.450 16.366", "Au 0.000 0.000 18.422", "Ir 1.450 1.450 20.302"]}, "with 2 layers": {"neighbours_beneath_from_the_first_layer_up": ["4 Au at 2.86 Å, and straight above Au at a depth of 4.06 Å", "4 Ir at 2.59 Å, and straight above Au at a depth of 3.57 Å"], "bader_charges_from_the_first_layer_up_e": [0.1, -0.02], "Hirshfeld_moments_from_the_first_layer_up_muB": [0.08, 0.21], "top_layer's_d_band_centre_within_-10_to_8_eV_of_the_Fermi_level_eV": -2.1, "work_function_eV": 5.9, "atoms_ang": ["Au 0.000 0.000 2.000", "Au 1.450 1.450 4.050", "Au 0.000 0.000 6.101", "Au 1.450 1.450 8.156", "Au 0.000 0.000 10.211", "Au 1.450 1.450 12.265", "Au 0.000 0.000 14.318", "Au 1.450 1.450 16.370", "Au 0.000 0.000 18.428", "Ir 1.450 1.450 20.425", "Ir 2.900 2.900 22.002"]}, "with 3 layers": {"neighbours_beneath_from_the_first_layer_up": ["4 Au at 2.84 Å, and straight above Au at a depth of 4.01 Å", "4 Ir at 2.69 Å, and straight above Au at a depth of 3.71 Å", "4 Ir at 2.65 Å, and straight above Ir at a depth of 3.42 Å"], "bader_charges_from_the_first_layer_up_e": [-0.01, 0.15, -0.09], "Hirshfeld_moments_from_the_first_layer_up_muB": [0.0, 0.0, 0.0], "top_layer's_d_band_centre_within_-10_to_8_eV_of_the_Fermi_level_eV": -1.75, "work_function_eV": 5.51, "atoms_ang": ["Au 0.000 0.000 2.000", "Au 1.450 1.450 4.050", "Au 0.000 0.000 6.100", "Au 1.450 1.450 8.154", "Au 0.000 0.000 10.208", "Au 1.449 1.449 12.262", "Au -0.001 -0.001 14.314", "Au 1.449 1.449 16.362", "Au -0.001 -0.001 18.403", "Ir 1.449 1.449 20.373", "Ir 2.899 2.899 22.112", "Ir 4.349 4.349 23.791"]}, "with the buried layer": {"top_atoms_ang": ["Au 0.000 0.000 14.307", "Au 1.450 1.450 16.347", "Ir 0.000 0.000 18.253", "Au 1.450 1.450 20.115"]}}, "run_times": ["r²SCAN+rVV10 relaxation of a bulk metal in the DFT code, 2 runs (1 atoms): 8 to 12 s each on 8 vCPUs (AMD EPYC).", "r²SCAN+rVV10 relaxation of a clean slab (9 atoms): 78 s on 16 vCPUs (AMD EPYC).", "r²SCAN+rVV10 relaxation of whole layers, with the search for lower states, in the DFT code, 19 runs (10 to 12 atoms): 279 to 1,796 s each on 8 vCPUs (AMD EPYC, AMD EPYC 9755, Intel Xeon).", "r²SCAN+rVV10 relaxation of whole layers from a shifted start, with no symmetry, in the DFT code, 11 runs (10 to 12 atoms): 138 to 929 s each on 8 vCPUs (AMD EPYC, Intel Xeon).", "PBEsol relaxation of a bulk metal in the DFT code, 2 runs (1 atoms): 7 to 8 s each on 8 vCPUs (AMD EPYC).", "PBEsol relaxation of a clean slab (9 atoms): 11 s on 16 vCPUs (AMD EPYC).", "PBEsol relaxation of whole layers, with the search for lower states, in the DFT code, 4 runs (10 to 12 atoms): 67 to 118 s each on 8 vCPUs (AMD EPYC).", "PBEsol relaxation of whole layers from a shifted start, with no symmetry, in the DFT code, 4 runs (10 to 12 atoms): 46 to 81 s each on 8 vCPUs (AMD EPYC).", "rev-vdW-DF2 relaxation of a bulk metal in the DFT code, 2 runs (1 atoms): 7 s each on 8 vCPUs (AMD EPYC).", "rev-vdW-DF2 relaxation of a clean slab (9 atoms): 9 s on 16 vCPUs (AMD EPYC).", "rev-vdW-DF2 relaxation of whole layers, with the search for lower states, in the DFT code, 4 runs (10 to 12 atoms): 75 to 121 s each on 8 vCPUs (AMD EPYC).", "rev-vdW-DF2 relaxation of whole layers from a shifted start, with no symmetry, in the DFT code, 4 runs (10 to 12 atoms): 65 to 124 s each on 8 vCPUs (AMD EPYC).", "RPBE relaxation of a bulk metal in the DFT code, 2 runs (1 atoms): 7 to 9 s each on 8 vCPUs (AMD EPYC).", "RPBE relaxation of a clean slab (9 atoms): 8 s on 16 vCPUs (AMD EPYC).", "RPBE relaxation of whole layers, with the search for lower states, in the DFT code, 4 runs (10 to 12 atoms): 75 to 115 s each on 8 vCPUs (AMD EPYC).", "RPBE relaxation of whole layers from a shifted start, with no symmetry, in the DFT code, 4 runs (10 to 12 atoms): 78 to 194 s each on 8 vCPUs (AMD EPYC).", "r²SCAN+rVV10 single point of a clean slab, with the search for lower states, in the DFT code (9 atoms): 104 s on 16 vCPUs (AMD EPYC).", "r²SCAN+rVV10 states of a free atom in the DFT code (1 atoms): 242 s on 8 vCPUs (AMD EPYC).", "PBEsol single point of a clean slab, with the search for lower states, in the DFT code (9 atoms): 38 s on 16 vCPUs (AMD EPYC).", "PBEsol states of a free atom in the DFT code (1 atoms): 30 s on 8 vCPUs (AMD EPYC).", "rev-vdW-DF2 single point of a clean slab, with the search for lower states, in the DFT code (9 atoms): 39 s on 16 vCPUs (AMD EPYC).", "rev-vdW-DF2 states of a free atom in the DFT code (1 atoms): 164 s on 8 vCPUs (AMD EPYC).", "RPBE single point of a clean slab, with the search for lower states, in the DFT code (9 atoms): 40 s on 16 vCPUs (AMD EPYC).", "RPBE states of a free atom in the DFT code (1 atoms): 49 s on 8 vCPUs (AMD EPYC)."]}